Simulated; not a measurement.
{"series": "Ordered monolayers: R = 12,12,12-trifluorododecyl; bare Al(111); 3.63 molecules per nm²", "what_changes": "the head", "about": "These values are gathered from the members' own records, and the series may have further members that aren't given here. A pair of members is compared in the methods that have both. The methods disagree on it if two put it in opposite orders, each by more than any stated margin, and it's otherwise too close to tell if one is within that margin. Signs are counted likewise. A percentage is null where the mean size is within the margin. Agreement between methods doesn't show that they're right.", "quantities": [{"quantity": "the energy of the equation, per molecule, in eV", "methods_and_checks": ["Plane-wave PAW DFT in VASP 6.6.1, at 0 K with no vibrations. rev-vdW-DF2 relaxed the structures, and r²SCAN+rVV10, optB88-vdW and BEEF-vdW are single points on those. This slab is thin: in single points with six more planes, three layers bound 0.05 to 0.14 eV (3 to 4%) more weakly, and their changes of work function were up to 0.1 eV (8%) more negative. These calculations missed our marks against measured monolayers, as their changes of work function are off by 69 to 87%, mostly too negative, and their energies are unchecked. A second, harder search of 55 random layers found a packing over 0.1 eV lower for 3 of them, by up to 0.3 eV (16%). It moved their changes of work function, which depend strongly on the packing, by about 0.14 eV (12%) on average, and by up to 1.6 eV."], "members": [{"member": "R–COOH → RCOO* + ½ H₂", "rev-vdW-DF2": -2.76, "r²SCAN+rVV10": -2.76, "optB88-vdW": -3.32, "BEEF-vdW": -2.59}, {"member": "R–PO(OH)₂ → RPO₃H* + ½ H₂", "rev-vdW-DF2": -3.48, "r²SCAN+rVV10": -3.49, "optB88-vdW": -4.09, "BEEF-vdW": -3.05}, {"member": "R–SH → RS* + ½ H₂", "rev-vdW-DF2": -2.26, "r²SCAN+rVV10": -2.24, "optB88-vdW": -2.7, "BEEF-vdW": -1.99}], "agreement": {"margin": 0.1, "all methods": {"on_each_member's_sign": {"agree": 3, "disagree": 0}, "on_each_pair's_order": {"agree": 3, "disagree": 0}}, "r²SCAN+rVV10 against rev-vdW-DF2": {"on_each_member's_sign": {"agree": 3, "disagree": 0}, "on_each_pair's_order": {"agree": 3, "disagree": 0}, "mean_difference": 0.00333, "mean_absolute_difference_as_percent_of_the_mean_size": 0.4, "mean_absolute_difference_in_changes_between_members_as_percent_of_their_mean_size": 2.5}, "optB88-vdW against rev-vdW-DF2": {"on_each_member's_sign": {"agree": 3, "disagree": 0}, "on_each_pair's_order": {"agree": 3, "disagree": 0}, "mean_difference": -0.537, "mean_absolute_difference_as_percent_of_the_mean_size": 18.9, "mean_absolute_difference_in_changes_between_members_as_percent_of_their_mean_size": 13.9}, "BEEF-vdW against rev-vdW-DF2": {"on_each_member's_sign": {"agree": 3, "disagree": 0}, "on_each_pair's_order": {"agree": 3, "disagree": 0}, "mean_difference": 0.29, "mean_absolute_difference_as_percent_of_the_mean_size": 10.2, "mean_absolute_difference_in_changes_between_members_as_percent_of_their_mean_size": 21.3}}}, {"quantity": "the change of work function, in eV", "methods_and_checks": ["Plane-wave PAW DFT in VASP 6.6.1, at 0 K with no vibrations. rev-vdW-DF2 relaxed the structures, and r²SCAN+rVV10, optB88-vdW and BEEF-vdW are single points on those. This slab is thin: in single points with six more planes, three layers bound 0.05 to 0.14 eV (3 to 4%) more weakly, and their changes of work function were up to 0.1 eV (8%) more negative. These calculations missed our marks against measured monolayers, as their changes of work function are off by 69 to 87%, mostly too negative, and their energies are unchecked. A second, harder search of 55 random layers found a packing over 0.1 eV lower for 3 of them, by up to 0.3 eV (16%). It moved their changes of work function, which depend strongly on the packing, by about 0.14 eV (12%) on average, and by up to 1.6 eV."], "members": [{"member": "R–COOH → RCOO* + ½ H₂", "rev-vdW-DF2": -0.36, "r²SCAN+rVV10": -0.48, "optB88-vdW": -0.32, "BEEF-vdW": -0.28}, {"member": "R–PO(OH)₂ → RPO₃H* + ½ H₂", "rev-vdW-DF2": -0.87, "r²SCAN+rVV10": -0.95, "optB88-vdW": -0.83, "BEEF-vdW": -0.79}, {"member": "R–SH → RS* + ½ H₂", "rev-vdW-DF2": 0.21, "r²SCAN+rVV10": 0.14, "optB88-vdW": 0.26, "BEEF-vdW": 0.29}], "agreement": {"margin": 0.3, "all methods": {"on_each_member's_sign": {"agree": 1, "disagree": 0, "too_close_to_tell": 2}, "on_each_pair's_order": {"agree": 3, "disagree": 0}}, "r²SCAN+rVV10 against rev-vdW-DF2": {"on_each_member's_sign": {"agree": 2, "disagree": 0, "too_close_to_tell": 1}, "on_each_pair's_order": {"agree": 3, "disagree": 0}, "mean_difference": -0.09, "mean_absolute_difference_as_percent_of_the_mean_size": 18.7, "mean_absolute_difference_in_changes_between_members_as_percent_of_their_mean_size": 4.6}, "optB88-vdW against rev-vdW-DF2": {"on_each_member's_sign": {"agree": 2, "disagree": 0, "too_close_to_tell": 1}, "on_each_pair's_order": {"agree": 3, "disagree": 0}, "mean_difference": 0.0433, "mean_absolute_difference_as_percent_of_the_mean_size": 9.0, "mean_absolute_difference_in_changes_between_members_as_percent_of_their_mean_size": 0.9}, "BEEF-vdW against rev-vdW-DF2": {"on_each_member's_sign": {"agree": 1, "disagree": 0, "too_close_to_tell": 2}, "on_each_pair's_order": {"agree": 3, "disagree": 0}, "mean_difference": 0.08, "mean_absolute_difference_as_percent_of_the_mean_size": 16.7, "mean_absolute_difference_in_changes_between_members_as_percent_of_their_mean_size": 0.0}}}]}